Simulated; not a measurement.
{"formula": "Ba3Sn4", "space_group": "P4_2/mnm", "property": "Bader charges", "method": {"name": "r²SCAN, with Bader's analysis of the density", "program": "our DFT code", "known_error": "In our tests on over 100 crystals, our DFT code's and VASP's mean charges of an element differed by 0.01 e in the median, and by about 0.3 e at most, in perchlorates, where our DFT code's match a calculation with all the electrons."}, "notes": ["Sites are numbered by element in the order of the structure's list, and are given only where an element's atoms differ by 0.05 e or more.", "A Bader charge is not an oxidation state: in a salt it's usually smaller, and in an alloy it also counts how the atoms share the space.", "Our own script averages the atoms' charges, and gives any maximum of the density on a bond between two like atoms of a non-metal or metalloid to those atoms.", "The values leave out spin–orbit coupling."], "caution": "The crystal's structure or ground state is in some doubt; see the notes after the results.", "structure": {"cell": {"a": 9.013, "c": 13.048}, "sites": [["Ba", "4d", 0, 0.5, 0.25], ["Ba", "4e", 0, 0, 0.1624], ["Ba", "4f", 0.3446, 0.3446, 0], ["Sn", "8i", 0.0546, 0.6634, 0], ["Sn", "8j", 0.2024, 0.2024, 0.3495]], "relaxed_in": "r²SCAN", "starting_structure": "a guess, made by putting other elements into another crystal's structure, and relaxing or resizing it with learned potentials"}, "values": {"mean_charges_e": {"Ba": 1.21, "Sn": -0.91}, "charges_of_unlike_sites_e": {"Sn1": -0.73, "Sn2": -1.09}, "mean_basin_volumes_Å3": {"Ba": 31.6, "Sn": 42.5}}, "ground_state": {"method": "r²SCAN", "program": "our DFT code", "energy_above_hull_meV_per_atom": 7, "magnetic_order": "none"}, "notes_on_the_results": {"notes": ["The remaining notes are on the crystal's structure and ground state.", "In r²SCAN, a gap as narrow as this crystal's is often half the real one, or less."]}, "run_times": {"this_property": ["Our DFT code, r²SCAN single point with Bader charges (28 atoms, 36 k-points): 69 s on 4 vCPUs (Intel Xeon)."]}}